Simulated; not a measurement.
{"material": "Fm-3m PbTe(111) on R-3m Bi₂Se₃(0001)", "family": "junctions of semiconductors and insulators", "design": {"substrate": "Bi2Se3", "film": "PbTe", "fit": 1}, "method": "One abrupt interface between two stoichiometric slabs in vacuum, at 0 K, with the film strained to the substrate. Indices are on the axes of each space group's standard setting. Each crystal was relaxed beforehand in r²SCAN+rVV10 in VASP. The learned potential PET-MAD ranked its faces and endings, and with D3 chose the arrangement, and but for magnetic metals and some other magnets set the film's thinning and inner displacements and each slab's far face, which DFT holds as they are. r²SCAN+rVV10 in our DFT code (PAW, 480 eV, dipole correction) relaxed up to 6 Å on each side of the interface, and the same atoms of each slab alone, for up to three pairs of endings. The values are those of the pair with the highest work of separation less the cost of its two cuts, which is the potential's less what the bare slabs gain in DFT. Band edges are those of the unstrained bulk crystals in HSE06, plus any spin–orbit shift, lined up by the atoms' potentials in each slab's middle, and followed to the interface along any field there. The spin–orbit shifts of Bi₂Se₃ and PbTe are HSE06's own, on that build. They're how far the whole zone's edges move, against the mean potential, when the coupling is turned on.", "check_against_measurements": {"summary": "The valence offsets were compared with published measurements on 103 pairs, whatever face was measured, and the conduction offsets on 40, many of them derived from measured gaps. They were 0.91 and 0.93 eV off (root mean square). Half of the valence offsets were within 0.38 eV, but 19 missed by over 1 eV, and the worst by 3.9 eV. Sorted afterwards, those with a face that is said to be made neutral by a partly filled plane, or with a warning of a field, did no better than predicting no change, and those with a gap of over 6 eV were about 1.2 eV off. The work and the dipole are unchecked. About a fifth of the library was added after this comparison: most of its magnets, ordered alloys and semimetals, every crystal of over 24 atoms, and those with Pr, Nd or a noble gas.", "properties": {"valence offset": {"bar": "missed, with a mean error in a change of 0.92 eV, against a bar of 0.35 and 1.76 for predicting no change", "least_change_taken_as_resolved": "0.95 eV"}, "conduction offset": {"bar": "missed, with a mean error in a change of 0.70 eV, against a bar of 0.35 and 1.42 for predicting no change", "least_change_taken_as_resolved": "0.95 eV"}}}, "known_limit": "Our DFT code often warns that a k-mesh, which is shifted off Γ, lacks the crystal's symmetry. For 107 bulk crystals with that warning, the HSE06 gaps were within 0.1 eV of VASP's. Its effect on the slabs is untested.", "warnings": ["Nothing tests how far the two crystals would react in time, or whether this interface could be grown. Other faces, endings or oxygen contents can give very different values."], "caution": "Some of these results are doubtful; see the notes after them.", "substrate": {"formula": "Bi2Se3", "space_group": "R-3m", "lattice_lengths_A": [4.148, 4.148, 29.205], "face": "(0001)", "cells_in_the_ending": 1, "outer_planes_before_relaxing": "Se, Bi at 1.6 Å", "on_the_relaxed_bare_face": "each element's outermost atom lies at a depth of 0.0 Å for Se and 1.6 Å for Bi", "hse06_gap_eV": null, "r2scan_rvv10_gap_without_spin_orbit_coupling_eV": 0.57, "spin_orbit_coupling_included": true, "bare_ionisation_energy_eV": null, "bare_electron_affinity_eV": null}, "film": {"formula": "PbTe", "space_group": "Fm-3m", "lattice_lengths_A": [6.508, 6.508, 6.508], "face": "(111)", "cells_in_the_ending": 2, "outer_planes_before_relaxing": "Pb, Te₂ at 1.9 Å", "on_the_relaxed_bare_face": "each element's outermost atom lies at a depth of 0.0 Å for Pb and 1.4 Å for Te", "note": "The lattice lengths are the unstrained crystal's, and the bare levels the strained film's.", "hse06_gap_eV": 0.2, "r2scan_rvv10_gap_without_spin_orbit_coupling_eV": 1.03, "spin_orbit_coupling_included": true, "bare_ionisation_energy_eV": 4.4, "bare_electron_affinity_eV": 4.19}, "fit": "6 cells of PbTe(111) on 8 of Bi₂Se₃(0001), with [1-21] along [1-210], in 119.2 Å² and 192 atoms; the film is strained by +4.1% and +4.1% in the plane and −5.1% along its normal", "values": {"valence_offset_eV": null, "conduction_offset_eV": null, "work_of_separation_J_per_m2": 0.24, "shortest_distance_across_A": 3.15, "interface_dipole_eV": null, "alignment": null}, "standard_errors": {"valence_offset_eV": null, "conduction_offset_eV": null, "interface_dipole_eV": null}, "definitions": {"valence_offset_eV": "The film's valence edge less the substrate's.", "conduction_offset_eV": "The film's conduction edge less the substrate's.", "work_of_separation_J_per_m2": "The energy to part the interface into two relaxed slabs, with the film still strained.", "shortest_distance_across_A": "The shortest distance between an atom of the substrate and one of the film.", "interface_dipole_eV": "How far joining raises the film's levels against the substrate's, from where a common vacuum level puts them.", "standard_errors": "Rough allowances for tied endings, a field in a slab, charge in r²SCAN's bands or a semimetal's gap on the k-mesh. They aren't statistical, and leave out the method's own error."}, "search": ["the learned potential PET-MAD, with D3's dispersion, relaxed 32 placings, and has a work of separation of 0.37 J/m² for this one", "Bi₂Se₃ ends, before relaxing and in one cell of its face, in Se, Bi at 1.6 Å", "PbTe(111) is made neutral by a partly filled outer plane, and ends, before relaxing and in 2 cells of its face, in Pb, Te₂ at 1.9 Å"], "other_endings": [], "bonding": "shortest distance across 3.15 Å (Pb–Se, the film's atom first); contacts within 1.17 times their covalent radii and 0.7 Å of both atoms' shortest: none", "structure": {"cell_A": [[8.295, 0.0, 0.0], [0.0, 14.368, 0.0], [0.0, 0.0, 64.0]], "symbols": "Se Bi Se Bi Se Se Bi Se Bi Se Se Bi Se Bi Se Se Bi Se Bi Se Se Bi Se Bi Se Se Bi Se Bi Se Se Bi Se Bi Se Se Bi Se Bi Se Se Bi Se Bi Se Se Bi Se Bi Se Se Bi Se Bi Se Se Bi Se Bi Se Se Bi Se Bi Se Se Bi Se Bi Se Se Bi Se Bi Se Se Bi Se Bi Se Se Bi Se Bi Se Se Bi Se Bi Se Se Bi Se Bi Se Se Bi Se Bi Se Se Bi Se Bi Se Se Bi Se Bi Se Se Bi Se Bi Se Se Bi Se Bi Se Pb Te Te Pb Pb Te Te Pb Pb Te Te Pb Pb Te Te Pb Pb Te Te Pb Pb Te Te Pb Pb Te Te Pb Pb Te Te Pb Pb Te Te Pb Pb Te Te Pb Pb Te Te Pb Pb Te Te Pb Pb Te Te Pb Pb Te Te Pb Pb Te Te Pb Pb Te Te Pb Pb Te Te Pb Pb Te Te Pb", "substrate_atoms": 120, "positions_from_the_learned_potential_A": [[2.08, 3.6, 7.07], [2.08, 1.2, 8.61], [0.01, 2.4, 10.54], [8.3, 0.0, 12.46], [2.07, 1.2, 14.02], [8.3, 2.39, 16.77], [8.3, 0.0, 18.33], [2.07, 1.2, 20.26], [8.3, 2.39, 22.2], [0.0, 0.0, 23.76], [2.07, 1.2, 26.5], [8.3, 2.39, 28.06], [0.0, 14.36, 30.04], [2.02, 1.15, 31.96], [8.27, 2.37, 33.51], [6.23, 3.6, 7.07], [6.23, 1.2, 8.61], [4.15, 2.4, 10.54], [4.15, 0.0, 12.46], [6.22, 1.2, 14.02], [4.15, 2.39, 16.77], [4.15, 0.0, 18.33], [6.22, 1.2, 20.26], [4.15, 2.39, 22.2], [4.15, 0.0, 23.76], [6.22, 1.2, 26.5], [4.15, 2.39, 28.06], [4.13, 14.36, 30.03], [6.22, 1.2, 31.89], [4.13, 2.47, 33.42], [4.16, 7.19, 7.07], [4.15, 4.8, 8.61], [2.08, 5.99, 10.54], [2.07, 3.59, 12.46], [4.15, 4.79, 14.02], [2.07, 5.99, 16.77], [2.07, 3.59, 18.33], [4.15, 4.79, 20.26], [2.07, 5.99, 22.2], [2.07, 3.59, 23.76], [4.15, 4.79, 26.5], [2.07, 5.99, 28.06], [2.08, 3.57, 30.0], [4.14, 4.84, 31.83], [2.1, 5.98, 33.47], [2.08, 10.78, 7.07], [2.08, 8.39, 8.61], [0.01, 9.58, 10.54], [8.3, 7.18, 12.46], [2.07, 8.38, 14.02], [8.3, 9.58, 16.77], [8.3, 7.18, 18.33], [2.07, 8.38, 20.26], [8.3, 9.58, 22.2], [0.0, 7.18, 23.76], [2.07, 8.38, 26.5], [8.3, 9.58, 28.06], [8.29, 7.17, 30.0], [1.99, 8.34, 31.91], [8.27, 9.56, 33.53], [0.01, 7.19, 7.07], [0.01, 4.8, 8.61], [6.23, 5.99, 10.54], [6.22, 3.59, 12.46], [0.0, 4.79, 14.02], [6.22, 5.99, 16.77], [6.22, 3.59, 18.33], [8.3, 4.79, 20.26], [6.22, 5.99, 22.2], [6.22, 3.59, 23.76], [8.3, 4.79, 26.5], [6.22, 5.99, 28.06], [6.24, 3.58, 30.01], [0.05, 4.71, 31.91], [6.29, 5.98, 33.38], [6.23, 10.78, 7.07], [6.23, 8.39, 8.61], [4.15, 9.58, 10.54], [4.15, 7.18, 12.46], [6.22, 8.38, 14.02], [4.15, 9.58, 16.77], [4.15, 7.18, 18.33], [6.22, 8.38, 20.26], [4.15, 9.58, 22.2], [4.15, 7.18, 23.76], [6.22, 8.38, 26.5], [4.15, 9.58, 28.06], [4.13, 7.2, 29.99], [6.25, 8.41, 31.88], [4.1, 9.51, 33.42], [4.16, 0.01, 7.07], [4.15, 11.98, 8.61], [2.08, 13.17, 10.54], [2.07, 10.78, 12.46], [4.15, 11.97, 14.02], [2.07, 13.17, 16.77], [2.07, 10.78, 18.33], [4.15, 11.97, 20.26], [2.07, 13.17, 22.2], [2.07, 10.78, 23.76], [4.15, 11.97, 26.5], [2.07, 13.17, 28.06], [2.04, 10.78, 30.03], [4.11, 11.99, 31.89], [2.09, 13.15, 33.53], [0.01, 0.01, 7.07], [0.01, 11.98, 8.61], [6.23, 13.17, 10.54], [6.22, 10.78, 12.46], [0.0, 11.97, 14.02], [6.22, 13.17, 16.77], [6.22, 10.78, 18.33], [8.3, 11.97, 20.26], [6.22, 13.17, 22.2], [6.22, 10.78, 23.76], [8.3, 11.97, 26.5], [6.22, 13.17, 28.06], [6.23, 10.79, 30.02], [8.29, 11.95, 31.98], [6.17, 13.17, 33.49], [0.88, 8.33, 56.93], [7.82, 10.72, 55.5], [3.45, 8.33, 55.49], [2.27, 10.72, 53.8], [6.42, 13.12, 53.5], [0.81, 8.33, 51.84], [4.95, 10.72, 51.84], [3.57, 8.33, 50.06], [7.72, 10.72, 50.06], [2.19, 10.72, 48.28], [6.34, 13.12, 48.28], [4.95, 10.72, 46.5], [0.81, 8.33, 46.5], [3.57, 8.33, 44.71], [7.72, 10.72, 44.71], [6.34, 8.33, 42.93], [2.19, 10.72, 42.93], [5.06, 10.71, 41.2], [0.75, 8.3, 41.17], [7.69, 10.74, 39.4], [3.49, 8.35, 39.18], [6.23, 8.25, 37.48], [2.33, 10.74, 37.46], [5.03, 10.77, 36.08], [0.88, 13.12, 56.93], [7.82, 1.14, 55.5], [3.45, 13.12, 55.49], [2.27, 1.14, 53.8], [6.42, 3.54, 53.5], [0.81, 13.12, 51.84], [4.95, 1.14, 51.84], [3.57, 13.12, 50.06], [7.72, 1.14, 50.06], [2.19, 1.14, 48.28], [6.34, 3.54, 48.28], [4.95, 1.14, 46.5], [0.81, 13.12, 46.5], [3.57, 13.12, 44.71], [7.72, 1.14, 44.71], [6.34, 13.12, 42.93], [2.19, 1.14, 42.93], [5.05, 1.15, 41.21], [0.74, 13.12, 41.14], [7.69, 1.16, 39.4], [3.51, 13.13, 39.15], [6.37, 13.14, 37.7], [2.29, 1.14, 37.49], [4.95, 1.11, 36.08], [0.88, 3.54, 56.93], [7.82, 5.93, 55.5], [3.45, 3.54, 55.49], [2.27, 5.93, 53.8], [6.42, 8.33, 53.5], [0.81, 3.54, 51.84], [4.95, 5.93, 51.84], [3.57, 3.54, 50.06], [7.72, 5.93, 50.06], [2.19, 5.93, 48.28], [6.34, 8.33, 48.28], [4.95, 5.93, 46.5], [0.81, 3.54, 46.5], [3.57, 3.54, 44.71], [7.72, 5.93, 44.71], [6.34, 3.54, 42.93], [2.19, 5.93, 42.93], [4.99, 5.93, 41.24], [0.75, 3.56, 41.18], [7.7, 5.94, 39.4], [3.49, 3.53, 39.2], [6.22, 3.59, 37.48], [2.12, 5.93, 37.69], [4.71, 5.93, 36.08]], "relaxed_positions_A": [[2.08, 3.6, 7.07], [2.08, 1.2, 8.61], [0.01, 2.4, 10.54], [8.3, 0.0, 12.46], [2.07, 1.2, 14.02], [8.3, 2.39, 16.77], [8.3, 0.0, 18.33], [2.07, 1.2, 20.26], [8.3, 2.39, 22.2], [0.0, 0.0, 23.76], [2.07, 1.2, 26.5], [8.3, 2.39, 28.06], [-0.0, 14.37, 30.03], [2.04, 1.18, 31.98], [8.28, 2.39, 33.53], [6.23, 3.6, 7.07], [6.23, 1.2, 8.61], [4.15, 2.4, 10.54], [4.15, 0.0, 12.46], [6.22, 1.2, 14.02], [4.15, 2.39, 16.77], [4.15, 0.0, 18.33], [6.22, 1.2, 20.26], [4.15, 2.39, 22.2], [4.15, 0.0, 23.76], [6.22, 1.2, 26.5], [4.15, 2.39, 28.06], [4.14, 14.36, 30.02], [6.23, 1.21, 31.93], [4.13, 2.47, 33.45], [4.16, 7.19, 7.07], [4.15, 4.8, 8.61], [2.08, 5.99, 10.54], [2.07, 3.59, 12.46], [4.15, 4.79, 14.02], [2.07, 5.99, 16.77], [2.07, 3.59, 18.33], [4.15, 4.79, 20.26], [2.07, 5.99, 22.2], [2.07, 3.59, 23.76], [4.15, 4.79, 26.5], [2.07, 5.99, 28.06], [2.09, 3.58, 29.98], [4.14, 4.83, 31.86], [2.1, 5.98, 33.49], [2.08, 10.78, 7.07], [2.08, 8.39, 8.61], [0.01, 9.58, 10.54], [8.3, 7.18, 12.46], [2.07, 8.38, 14.02], [8.3, 9.58, 16.77], [8.3, 7.18, 18.33], [2.07, 8.38, 20.26], [8.3, 9.58, 22.2], [0.0, 7.18, 23.76], [2.07, 8.38, 26.5], [8.3, 9.58, 28.06], [8.29, 7.17, 29.98], [2.03, 8.36, 31.93], [8.28, 9.57, 33.53], [0.01, 7.19, 7.07], [0.01, 4.8, 8.61], [6.23, 5.99, 10.54], [6.22, 3.59, 12.46], [0.0, 4.79, 14.02], [6.22, 5.99, 16.77], [6.22, 3.59, 18.33], [8.3, 4.79, 20.26], [6.22, 5.99, 22.2], [6.22, 3.59, 23.76], [8.3, 4.79, 26.5], [6.22, 5.99, 28.06], [6.24, 3.59, 29.99], [0.04, 4.75, 31.92], [6.27, 5.99, 33.41], [6.23, 10.78, 7.07], [6.23, 8.39, 8.61], [4.15, 9.58, 10.54], [4.15, 7.18, 12.46], [6.22, 8.38, 14.02], [4.15, 9.58, 16.77], [4.15, 7.18, 18.33], [6.22, 8.38, 20.26], [4.15, 9.58, 22.2], [4.15, 7.18, 23.76], [6.22, 8.38, 26.5], [4.15, 9.58, 28.06], [4.14, 7.21, 29.98], [6.25, 8.4, 31.9], [4.12, 9.54, 33.44], [4.16, 0.01, 7.07], [4.15, 11.98, 8.61], [2.08, 13.17, 10.54], [2.07, 10.78, 12.46], [4.15, 11.97, 14.02], [2.07, 13.17, 16.77], [2.07, 10.78, 18.33], [4.15, 11.97, 20.26], [2.07, 13.17, 22.2], [2.07, 10.78, 23.76], [4.15, 11.97, 26.5], [2.07, 13.17, 28.06], [2.06, 10.79, 30.01], [4.13, 12.0, 31.92], [2.09, 13.17, 33.55], [0.01, 0.01, 7.07], [0.01, 11.98, 8.61], [6.23, 13.17, 10.54], [6.22, 10.78, 12.46], [0.0, 11.97, 14.02], [6.22, 13.17, 16.77], [6.22, 10.78, 18.33], [8.3, 11.97, 20.26], [6.22, 13.17, 22.2], [6.22, 10.78, 23.76], [8.3, 11.97, 26.5], [6.22, 13.17, 28.06], [6.23, 10.8, 30.01], [8.3, 11.96, 31.99], [6.19, 13.18, 33.52], [0.87, 8.33, 56.9], [7.81, 10.72, 55.46], [3.44, 8.33, 55.45], [2.26, 10.72, 53.76], [6.41, 13.12, 53.47], [0.8, 8.33, 51.81], [4.94, 10.72, 51.81], [3.56, 8.33, 50.02], [7.71, 10.72, 50.02], [2.18, 10.72, 48.24], [6.33, 13.12, 48.24], [4.94, 10.72, 46.46], [0.8, 8.33, 46.46], [3.56, 8.33, 44.68], [7.71, 10.72, 44.68], [6.33, 8.33, 42.89], [2.18, 10.72, 42.89], [5.02, 10.71, 41.13], [0.77, 8.33, 41.11], [7.68, 10.72, 39.46], [3.48, 8.35, 39.19], [6.28, 8.27, 37.47], [2.32, 10.74, 37.43], [5.02, 10.77, 36.2], [0.87, 13.12, 56.9], [7.81, 1.15, 55.46], [3.44, 13.12, 55.45], [2.26, 1.15, 53.76], [6.41, 3.54, 53.47], [0.8, 13.12, 51.81], [4.94, 1.15, 51.81], [3.56, 13.12, 50.02], [7.71, 1.15, 50.02], [2.18, 1.15, 48.24], [6.33, 3.54, 48.24], [4.94, 1.15, 46.46], [0.8, 13.12, 46.46], [3.56, 13.12, 44.68], [7.71, 1.15, 44.68], [6.33, 13.12, 42.89], [2.18, 1.15, 42.89], [5.02, 1.16, 41.14], [0.78, 13.11, 41.09], [7.68, 1.16, 39.45], [3.5, 13.12, 39.18], [6.39, 13.14, 37.65], [2.28, 1.14, 37.47], [4.95, 1.09, 36.19], [0.87, 3.54, 56.9], [7.81, 5.93, 55.46], [3.44, 3.54, 55.45], [2.26, 5.93, 53.76], [6.41, 8.33, 53.47], [0.8, 3.54, 51.81], [4.94, 5.93, 51.81], [3.56, 3.54, 50.02], [7.71, 5.93, 50.02], [2.18, 5.93, 48.24], [6.33, 8.33, 48.24], [4.94, 5.93, 46.46], [0.8, 3.54, 46.46], [3.56, 3.54, 44.68], [7.71, 5.93, 44.68], [6.33, 3.54, 42.89], [2.18, 5.93, 42.89], [4.98, 5.94, 41.14], [0.77, 3.55, 41.12], [7.67, 5.93, 39.46], [3.48, 3.52, 39.21], [6.27, 3.57, 37.47], [2.12, 5.93, 37.62], [4.72, 5.93, 36.2]], "largest_force_eV_per_A": 0.011}, "notes_on_the_results": {"warnings": ["Over the whole zone, and with spin–orbit coupling, HSE06 leaves Bi₂Se₃ next to no gap, so it has no band edges to line up.", "PbTe's bare levels, and so the dipole, are those of its partly filled plane, and may be far from a real surface's. So may the line-up, where the crystals hardly bond.", "Spin–orbit coupling may close or invert PbTe's gap, so its edges may be out by a few tenths of an eV.", "The comparison with measurements had no search of the whole zone, and took every spin–orbit shift from r²SCAN, so it doesn't test how the edges of PbTe are found here."], "why_null": "Values of valence_offset_eV, conduction_offset_eV, interface_dipole_eV, alignment, hse06_gap_eV, bare_ionisation_energy_eV and bare_electron_affinity_eV that aren't known to be sound are left out."}, "run_times": ["structure search with the learned potential PET-MAD and D3 (192 atoms): 159 s on 16 vCPUs (Intel Xeon).", "r²SCAN+rVV10 potentials and edges of a bulk crystal in our DFT code, 2 runs (2 to 5 atoms): 8 to 10 s each on 16 vCPUs (Intel Xeon).", "HSE06 band edges of a bulk crystal in our DFT code, 2 runs (2 to 5 atoms): 7 to 9 s each on 16 vCPUs (AMD EPYC).", "r²SCAN+rVV10 relaxation of a slab in our DFT code, 3 runs (72 to 192 atoms): 80 to 1,490 s each on 16 vCPUs (Intel Xeon).", "r²SCAN+rVV10 single point of a slab in our DFT code (192 atoms): 464 s on 60 vCPUs (Intel Xeon).", "r²SCAN+rVV10 single point of a slab in our DFT code, 2 runs (72 to 120 atoms): 87 to 152 s each on 16 vCPUs (Intel Xeon).", "HSE06 band edges of Bi₂Se₃, at listed points and over the zone, in our DFT code (5 atoms): 15 s on 16 vCPUs (AMD EPYC).", "HSE06 band edges of Bi₂Se₃ over the zone, without and with spin–orbit coupling, each started from r²SCAN, in our DFT code (5 atoms): 351 s on 16 vCPUs (Intel Xeon).", "HSE06 band edges of PbTe, at listed points and over the zone, in our DFT code (2 atoms): 8 s on 16 vCPUs (AMD EPYC).", "HSE06 band edges of PbTe over the zone, without and with spin–orbit coupling, each started from r²SCAN, in our DFT code (2 atoms): 23 s on 16 vCPUs (Intel Xeon)."]}